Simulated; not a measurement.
{"series": "Wet etching by HF₂⁻, with 3 further water molecules: SiF₂ in a ring of NH and SiH₂", "what_changes": "the ring's size", "about": "These values are gathered from the members' own records, and the series may have further members that aren't given here. A pair of members is compared in the methods that have both. The methods disagree on it if two put it in opposite orders, each by more than any stated margin, and it's otherwise too close to tell if one is within that margin. Signs are counted likewise. A percentage is null where the mean size is within the margin. Agreement between methods doesn't show that they're right.", "quantities": [{"quantity": "the free-energy barrier at 25 °C, in kJ/mol, as the largest rise from the separate reactants, their complex or an intermediate", "methods_and_checks": ["Each cluster is a free molecule, whose name gives the bond that breaks after a dash, or as atoms 1 and 2 of its SMILES, and one step's rate isn't a film's etch rate. The functionals' values are def2-TZVPD single points by PySCF 2.15.1, in SMD water unless another continuum is named, on B3LYP-D4's structures, which a learned potential proposed, and with B3LYP-D4's vibrations. Any CCSD(T) is Psi4 1.11's DLPNO, with MP2's correction to the basis limit and ωB97M-V's solvation. The separate reactants are the cluster alone, and the etchant with its waters, each at 1 mol/L but for water, which is pure. Every method's barrier is along the path whose top is the lowest found by ωB97M-V, though it may start from a minimum beside that path, and every method's highest free energy is on that same path, which needn't be the lowest by the other methods. These calculations missed their check against measurements. ωB97M-V's barriers are 13 kJ/mol (17%) off on average for molecules in water, and order 49 of 53 clearly different pairs rightly, but its differences are about as far off as the measured ones are large. Against films' etch rates it's 27 kJ/mol (30%) off for Si, Ge and their compounds, and 44 (54%) too low for metals' oxides. It orders only 24 of 35 clear pairs of films rightly, and wrongly makes nitride faster than silica in dilute HF, and Ge slower than Si in H₂O₂."], "members": [{"member": "SiF₂–NH in the ring SiF₂NH(SiH₂NH)", "note": "Associative. Its record lists a doubt.", "ωB97M-V": 36.2, "PBE0-D3(BJ)": 38.1, "r²SCAN-D4": 29.3, "LC-ωPBE-D3(BJ)": 42.3, "CCSD(T)": 42.1, "ωB97M-V in C-PCM": 35.9}, {"member": "SiF₂–NH in the ring SiF₂NH(SiH₂NH)₂", "note": "Associative.", "ωB97M-V": 68.7, "PBE0-D3(BJ)": 75.7, "r²SCAN-D4": 60.9, "LC-ωPBE-D3(BJ)": 76.7, "ωB97M-V in C-PCM": 66.2}, {"member": "SiF₂–NH in the ring SiF₂NH(SiH₂NH)₃", "note": "Associative.", "ωB97M-V": 38.2, "PBE0-D3(BJ)": 44.9, "r²SCAN-D4": 35.1, "LC-ωPBE-D3(BJ)": 47.0, "ωB97M-V in C-PCM": 43.2}], "agreement": {"margin": 4.0, "all methods": {"on_each_member's_sign": {"agree": 3, "disagree": 0}, "on_each_pair's_order": {"agree": 2, "disagree": 0, "too_close_to_tell": 1}}, "PBE0-D3(BJ) against ωB97M-V": {"on_each_member's_sign": {"agree": 3, "disagree": 0}, "on_each_pair's_order": {"agree": 2, "disagree": 0, "too_close_to_tell": 1}, "mean_difference": 5.2, "mean_absolute_difference_as_percent_of_the_mean_size": 10.9, "mean_absolute_difference_in_changes_between_members_as_percent_of_their_mean_size": 15.7}, "r²SCAN-D4 against ωB97M-V": {"on_each_member's_sign": {"agree": 3, "disagree": 0}, "on_each_pair's_order": {"agree": 2, "disagree": 0, "too_close_to_tell": 1}, "mean_difference": -5.93, "mean_absolute_difference_as_percent_of_the_mean_size": 12.4, "mean_absolute_difference_in_changes_between_members_as_percent_of_their_mean_size": 14.5}, "LC-ωPBE-D3(BJ) against ωB97M-V": {"on_each_member's_sign": {"agree": 3, "disagree": 0}, "on_each_pair's_order": {"agree": 2, "disagree": 0, "too_close_to_tell": 1}, "mean_difference": 7.63, "mean_absolute_difference_as_percent_of_the_mean_size": 16.0, "mean_absolute_difference_in_changes_between_members_as_percent_of_their_mean_size": 8.3}, "ωB97M-V in C-PCM against ωB97M-V": {"on_each_member's_sign": {"agree": 3, "disagree": 0}, "on_each_pair's_order": {"agree": 2, "disagree": 0, "too_close_to_tell": 1}, "mean_difference": 0.733, "mean_absolute_difference_as_percent_of_the_mean_size": 5.5, "mean_absolute_difference_in_changes_between_members_as_percent_of_their_mean_size": 23.1}}}, {"quantity": "the path's highest free energy above the separate reactants at 25 °C, in kJ/mol", "methods_and_checks": ["Each cluster is a free molecule, whose name gives the bond that breaks after a dash, or as atoms 1 and 2 of its SMILES, and one step's rate isn't a film's etch rate. The functionals' values are def2-TZVPD single points by PySCF 2.15.1, in SMD water unless another continuum is named, on B3LYP-D4's structures, which a learned potential proposed, and with B3LYP-D4's vibrations. Any CCSD(T) is Psi4 1.11's DLPNO, with MP2's correction to the basis limit and ωB97M-V's solvation. The separate reactants are the cluster alone, and the etchant with its waters, each at 1 mol/L but for water, which is pure. Every method's barrier is along the path whose top is the lowest found by ωB97M-V, though it may start from a minimum beside that path, and every method's highest free energy is on that same path, which needn't be the lowest by the other methods. These calculations missed their check against measurements. ωB97M-V's barriers are 13 kJ/mol (17%) off on average for molecules in water, and order 49 of 53 clearly different pairs rightly, but its differences are about as far off as the measured ones are large. Against films' etch rates it's 27 kJ/mol (30%) off for Si, Ge and their compounds, and 44 (54%) too low for metals' oxides. It orders only 24 of 35 clear pairs of films rightly, and wrongly makes nitride faster than silica in dilute HF, and Ge slower than Si in H₂O₂."], "members": [{"member": "SiF₂–NH in the ring SiF₂NH(SiH₂NH)", "ωB97M-V": 36.2, "PBE0-D3(BJ)": 38.1, "r²SCAN-D4": 29.3, "LC-ωPBE-D3(BJ)": 42.3, "CCSD(T)": 42.1, "ωB97M-V in C-PCM": 35.9}, {"member": "SiF₂–NH in the ring SiF₂NH(SiH₂NH)₂", "ωB97M-V": 68.7, "PBE0-D3(BJ)": 75.7, "r²SCAN-D4": 60.9, "LC-ωPBE-D3(BJ)": 76.7, "ωB97M-V in C-PCM": 66.2}, {"member": "SiF₂–NH in the ring SiF₂NH(SiH₂NH)₃", "ωB97M-V": 38.2, "PBE0-D3(BJ)": 44.9, "r²SCAN-D4": 35.1, "LC-ωPBE-D3(BJ)": 47.0, "ωB97M-V in C-PCM": 43.2}], "agreement": {"margin": 4.0, "all methods": {"on_each_member's_sign": {"agree": 3, "disagree": 0}, "on_each_pair's_order": {"agree": 2, "disagree": 0, "too_close_to_tell": 1}}, "PBE0-D3(BJ) against ωB97M-V": {"on_each_member's_sign": {"agree": 3, "disagree": 0}, "on_each_pair's_order": {"agree": 2, "disagree": 0, "too_close_to_tell": 1}, "mean_difference": 5.2, "mean_absolute_difference_as_percent_of_the_mean_size": 10.9, "mean_absolute_difference_in_changes_between_members_as_percent_of_their_mean_size": 15.7}, "r²SCAN-D4 against ωB97M-V": {"on_each_member's_sign": {"agree": 3, "disagree": 0}, "on_each_pair's_order": {"agree": 2, "disagree": 0, "too_close_to_tell": 1}, "mean_difference": -5.93, "mean_absolute_difference_as_percent_of_the_mean_size": 12.4, "mean_absolute_difference_in_changes_between_members_as_percent_of_their_mean_size": 14.5}, "LC-ωPBE-D3(BJ) against ωB97M-V": {"on_each_member's_sign": {"agree": 3, "disagree": 0}, "on_each_pair's_order": {"agree": 2, "disagree": 0, "too_close_to_tell": 1}, "mean_difference": 7.63, "mean_absolute_difference_as_percent_of_the_mean_size": 16.0, "mean_absolute_difference_in_changes_between_members_as_percent_of_their_mean_size": 8.3}, "ωB97M-V in C-PCM against ωB97M-V": {"on_each_member's_sign": {"agree": 3, "disagree": 0}, "on_each_pair's_order": {"agree": 2, "disagree": 0, "too_close_to_tell": 1}, "mean_difference": 0.733, "mean_absolute_difference_as_percent_of_the_mean_size": 5.5, "mean_absolute_difference_in_changes_between_members_as_percent_of_their_mean_size": 23.1}}}]}